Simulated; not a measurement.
{"material": "C2/m Ga₂O₃(100) on P4₂/mnm MnO₂(110)", "family": "junctions of semiconductors and insulators", "design": {"substrate": "MnO2", "film": "Ga2O3", "fit": 1}, "method": "One abrupt interface between two stoichiometric slabs in vacuum, at 0 K, with the film strained to the substrate. Indices are on the axes of each space group's standard setting. Each crystal was relaxed beforehand in r²SCAN+rVV10 in VASP. The learned potential PET-MAD ranked its faces and endings, and with D3 chose the arrangement, and but for magnetic metals and some other magnets set the film's thinning and inner displacements and each slab's far face, which DFT holds as they are. r²SCAN+rVV10 in our DFT code (PAW, 480 eV, dipole correction) relaxed up to 6 Å on each side of the interface, and the same atoms of each slab alone, for up to three pairs of endings. The values are those of the pair with the highest work of separation less the cost of its two cuts, which is the potential's less what the bare slabs gain in DFT. Band edges are those of the unstrained bulk crystals in HSE06, plus any spin–orbit shift from r²SCAN in VASP, lined up by the atoms' potentials in each slab's middle, and followed to the interface along any field there.", "check_against_measurements": {"summary": "The valence offsets were compared with published measurements on 103 pairs, whatever face was measured, and the conduction offsets on 40, many of them derived from measured gaps. They were 0.91 and 0.93 eV off (root mean square). Half of the valence offsets were within 0.38 eV, but 19 missed by over 1 eV, and the worst by 3.9 eV. Sorted afterwards, those with a face that is said to be made neutral by a partly filled plane, or with a warning of a field, did no better than predicting no change, and those with a gap of over 6 eV were about 1.2 eV off. The work and the dipole are unchecked. About a fifth of the library was added after this comparison: most of its magnets, ordered alloys and semimetals, every crystal of over 24 atoms, and those with Pr, Nd or a noble gas.", "properties": {"valence offset": {"bar": "missed, with a mean error in a change of 0.92 eV, against a bar of 0.35 and 1.76 for predicting no change", "least_change_taken_as_resolved": "0.95 eV"}, "conduction offset": {"bar": "missed, with a mean error in a change of 0.70 eV, against a bar of 0.35 and 1.42 for predicting no change", "least_change_taken_as_resolved": "0.95 eV"}}}, "known_limit": "Our DFT code often warns that a k-mesh, which is shifted off Γ, lacks the crystal's symmetry. For 107 bulk crystals with that warning, the HSE06 gaps were within 0.1 eV of VASP's. Its effect on the slabs is untested.", "warnings": ["HSE06 can miss a magnet's gap by over 1 eV. It makes those of iron(III)'s and chromium(III)'s oxides too wide, and those of manganese(II)'s compounds too narrow.", "Nothing tests how far the two crystals would react in time, or whether this interface could be grown. Other faces, endings or oxygen contents can give very different values."], "caution": "Some of these results are doubtful; see the notes after them.", "substrate": {"formula": "MnO2", "space_group": "P4_2/mnm", "lattice_lengths_A": [4.381, 4.381, 2.862], "face": "(110)", "cells_in_the_ending": 1, "outer_planes_before_relaxing": "O, Mn₂O₂ at 1.2 Å, O at 2.4 Å", "on_the_relaxed_bare_face": "each element's outermost atom lies at a depth of 0.0 Å for O and 1.1 Å for Mn", "space_group_note": "The group is that without the spins. The cell was relaxed in a magnetic order of lower symmetry.", "hse06_gap_eV": 1.77, "r2scan_rvv10_gap_without_spin_orbit_coupling_eV": 0.38, "spin_orbit_coupling_included": false, "bare_ionisation_energy_eV": 8.55, "bare_electron_affinity_eV": 6.78}, "film": {"formula": "Ga2O3", "space_group": "C2/m", "lattice_lengths_A": [12.235, 3.04, 5.807], "face": "(100)", "cells_in_the_ending": 1, "outer_planes_before_relaxing": "GaO₂, Ga at 1.0 Å, O₂ at 2.1 Å", "on_the_relaxed_bare_face": "each element's outermost atom lies at a depth of 0.0 Å for O and 0.3 Å for Ga", "note": "The lattice lengths are the unstrained crystal's, and the bare levels the strained film's.", "hse06_gap_eV": 4.17, "r2scan_rvv10_gap_without_spin_orbit_coupling_eV": 2.97, "spin_orbit_coupling_included": true, "bare_ionisation_energy_eV": 8.11, "bare_electron_affinity_eV": 3.94}, "fit": "2 cells of Ga₂O₃(100) on 2 of MnO₂(110), with [001] along [001], in 35.5 Å² and 164 atoms; the film is strained by +1.9% and −1.4% in the plane and −0.1% along its normal", "values": {"valence_offset_eV": 0.38, "conduction_offset_eV": 2.78, "work_of_separation_J_per_m2": 0.64, "shortest_distance_across_A": 2.04, "interface_dipole_eV": -0.06, "alignment": "staggered (type II), with the lower conduction edge in MnO₂ and the higher valence edge in Ga₂O₃"}, "standard_errors": {}, "definitions": {"valence_offset_eV": "The film's valence edge less the substrate's.", "conduction_offset_eV": "The film's conduction edge less the substrate's.", "work_of_separation_J_per_m2": "The energy to part the interface into two relaxed slabs, with the film still strained.", "shortest_distance_across_A": "The shortest distance between an atom of the substrate and one of the film.", "interface_dipole_eV": "How far joining raises the film's levels against the substrate's, from where a common vacuum level puts them."}, "search": ["the learned potential PET-MAD, with D3's dispersion, relaxed 32 placings, and has a work of separation of 0.58 J/m² for this one", "MnO₂ ends, before relaxing and in one cell of its face, in O, Mn₂O₂ at 1.2 Å, O at 2.4 Å", "Ga₂O₃ ends, before relaxing and in one cell of its face, in GaO₂, Ga at 1.0 Å, O₂ at 2.1 Å", "the potential has no spin, and was given Ge in place of Mn"], "other_endings": [], "bonding": "shortest distance across 2.04 Å (Ga–O, the film's atom first); contacts within 1.17 times their covalent radii and 0.7 Å of both atoms' shortest: Ga–O 2.8 per nm² at 2.04 Å", "magnetism": ["bulk MnO₂ is antiferromagnetic, with 2.7 µB on Mn, which came lowest from 7 collinear starts in VASP's r²SCAN before it was relaxed, by 5 meV for each magnetic atom; longer and non-collinear orders weren't tried, and the real crystal's may differ", "in our DFT code's spheres, which differ from VASP's, its magnetic atoms nearest the interface have 2.3 to 2.5 µB on Mn, against 2.3 to 2.4 µB on Mn at the bare face; inside the slab they have 2.4 µB on Mn", "MnO₂'s cells are counted as magnetic ones, and its slab's moments needn't cancel", "with spins started as in the bulk, the joined cell has −0.6 µB, and its parts −0.3"], "moments_of_the_structures_atoms_bohr_magnetons": [0.12, 2.32, -2.43, -0.03, -0.03, 0.03, 0.02, 2.32, -2.41, -0.02, -0.02, 0.06, 0.06, 2.4, -2.4, -0.05, -0.05, 0.05, 0.05, 2.39, -2.4, -0.05, -0.04, 0.05, 0.05, 2.4, -2.4, -0.05, -0.05, 0.06, 0.05, 2.33, -2.38, -0.02, -0.02, 0.03, 0.04, 2.34, -2.47, -0.03, -0.03, 0.1, 0.12, 2.32, -2.43, -0.03, -0.03, 0.03, 0.02, 2.32, -2.41, -0.02, -0.02, 0.06, 0.06, 2.4, -2.4, -0.05, -0.05, 0.05, 0.05, 2.39, -2.4, -0.04, -0.04, 0.05, 0.05, 2.4, -2.4, -0.05, -0.05, 0.05, 0.06, 2.33, -2.39, -0.02, -0.02, 0.03, 0.04, 2.34, -2.45, -0.03, -0.03, 0.16, 0.0, 0.0, 0.0, 0.0, -0.0, -0.0, 0.0, 0.0, -0.0, -0.0, -0.0, -0.0, -0.0, -0.0, -0.0, -0.0, -0.0, 0.0, -0.0, -0.0, -0.0, -0.0, 0.0, -0.0, -0.0, -0.0, -0.0, 0.0, -0.0, -0.0, -0.0, -0.0, 0.0, -0.0, -0.05, -0.04, -0.0, 0.0, -0.01, -0.01, 0.0, -0.0, 0.0, -0.0, -0.0, -0.0, 0.0, 0.0, -0.0, -0.0, -0.0, -0.0, 0.0, 0.0, -0.0, -0.0, -0.0, 0.0, -0.0, -0.0, -0.0, -0.0, 0.0, -0.0, -0.0, -0.0, -0.0, 0.0, -0.0, -0.0, -0.0, -0.0, 0.0, -0.0, -0.0, -0.0, -0.0, -0.0, -0.01, -0.01], "structure": {"cell_A": [[5.725, 0.0, 0.0], [0.0, 6.195, 0.0], [0.0, 0.0, 60.48]], "symbols": "O Mn Mn O O O O Mn Mn O O O O Mn Mn O O O O Mn Mn O O O O Mn Mn O O O O Mn Mn O O O O Mn Mn O O O O Mn Mn O O O O Mn Mn O O O O Mn Mn O O O O Mn Mn O O O O Mn Mn O O O O Mn Mn O O O O Mn Mn O O O O O Ga Ga O O Ga Ga O O O O Ga Ga O O Ga Ga O O O O Ga Ga O O Ga Ga O O O O Ga Ga O O Ga Ga O O O O Ga Ga O O Ga Ga O O O O Ga Ga O O Ga Ga O O O O Ga Ga O O Ga Ga O O O O Ga Ga O O Ga Ga O O", "substrate_atoms": 84, "positions_from_the_learned_potential_A": [[1.43, 0.0, 7.77], [5.72, 6.19, 8.85], [1.43, 3.1, 9.17], [5.72, 4.24, 8.87], [0.0, 1.95, 8.87], [1.43, 6.19, 10.21], [1.43, 3.1, 10.96], [5.72, 3.1, 12.2], [1.43, 6.19, 12.09], [5.72, 1.22, 12.14], [5.72, 4.97, 12.15], [1.43, 3.1, 13.36], [1.43, 0.0, 14.04], [0.0, 0.0, 15.25], [1.43, 3.1, 15.25], [0.0, 4.31, 15.25], [0.0, 1.89, 15.25], [1.43, 0.0, 16.46], [1.43, 3.1, 17.14], [0.0, 3.1, 18.35], [1.43, 0.0, 18.35], [0.0, 1.21, 18.35], [0.0, 4.98, 18.35], [1.43, 3.1, 19.56], [1.43, 0.0, 20.23], [0.0, 0.0, 21.45], [1.43, 3.1, 21.45], [0.0, 4.31, 21.45], [0.0, 1.89, 21.45], [1.43, 0.0, 22.66], [1.43, 3.1, 23.33], [5.72, 3.1, 24.49], [1.43, 0.0, 24.59], [0.0, 1.22, 24.57], [0.0, 4.98, 24.57], [1.43, 3.1, 25.73], [1.43, 0.0, 26.51], [5.71, 0.0, 27.82], [1.43, 3.1, 27.52], [0.0, 4.25, 27.8], [0.01, 1.95, 27.81], [1.43, 6.19, 28.93], [4.29, 0.0, 7.77], [2.86, 6.19, 8.85], [4.29, 3.1, 9.17], [2.86, 4.24, 8.87], [2.86, 1.95, 8.87], [4.29, 6.19, 10.21], [4.29, 3.1, 10.96], [2.86, 3.1, 12.2], [4.29, 6.19, 12.09], [2.86, 1.22, 12.14], [2.86, 4.97, 12.15], [4.29, 3.1, 13.36], [4.29, 0.0, 14.04], [2.86, 0.0, 15.25], [4.29, 3.1, 15.25], [2.86, 4.31, 15.25], [2.86, 1.89, 15.25], [4.29, 0.0, 16.46], [4.29, 3.1, 17.14], [2.86, 3.1, 18.35], [4.29, 0.0, 18.35], [2.86, 1.21, 18.35], [2.86, 4.98, 18.35], [4.29, 3.1, 19.56], [4.29, 0.0, 20.23], [2.86, 0.0, 21.45], [4.29, 3.1, 21.45], [2.86, 4.31, 21.45], [2.86, 1.89, 21.45], [4.29, 0.0, 22.66], [4.29, 3.1, 23.33], [2.86, 3.1, 24.49], [4.29, 0.0, 24.58], [2.86, 1.22, 24.57], [2.86, 4.98, 24.57], [4.29, 3.1, 25.74], [4.29, 0.0, 26.47], [2.88, 0.0, 27.82], [4.29, 3.1, 27.54], [2.86, 4.25, 27.8], [2.86, 1.95, 27.81], [4.29, 0.0, 28.91], [1.2, 6.18, 52.71], [4.46, 6.18, 52.69], [5.69, 4.63, 52.45], [2.83, 6.18, 51.81], [2.81, 4.63, 50.77], [5.72, 4.63, 50.56], [5.69, 6.18, 49.57], [2.93, 1.53, 48.82], [4.09, 6.18, 48.71], [1.54, 6.18, 48.63], [2.71, 4.62, 46.82], [0.12, 1.56, 46.72], [1.3, 0.01, 46.66], [4.26, 4.64, 45.8], [4.23, 6.18, 44.79], [1.46, 6.19, 44.73], [1.42, 4.64, 43.72], [4.38, 6.17, 42.86], [5.56, 4.62, 42.81], [2.97, 4.66, 42.7], [4.14, 6.17, 40.88], [1.56, 0.01, 40.78], [2.74, 4.65, 40.73], [5.7, 6.18, 39.87], [5.67, 4.63, 38.86], [2.89, 4.64, 38.8], [2.86, 6.19, 37.78], [0.09, 1.52, 36.93], [1.27, 6.17, 36.87], [4.41, 0.01, 36.77], [5.58, 4.65, 34.97], [3.02, 1.53, 34.89], [4.2, 6.19, 34.76], [1.43, 4.68, 33.99], [1.4, 6.19, 32.96], [4.31, 6.19, 32.82], [4.29, 4.63, 31.8], [1.42, 6.19, 30.99], [2.67, 4.59, 30.92], [0.18, 4.59, 30.9], [1.2, 3.08, 52.71], [4.46, 3.09, 52.69], [5.69, 1.54, 52.45], [2.83, 3.08, 51.81], [2.81, 1.54, 50.77], [5.72, 1.54, 50.56], [5.69, 3.08, 49.57], [2.93, 4.63, 48.82], [4.09, 3.08, 48.71], [1.54, 3.09, 48.63], [2.71, 1.53, 46.82], [0.12, 4.65, 46.72], [1.3, 3.11, 46.66], [4.26, 1.54, 45.8], [4.23, 3.09, 44.79], [1.46, 3.09, 44.73], [1.42, 1.54, 43.72], [4.38, 3.07, 42.86], [5.56, 1.52, 42.81], [2.97, 1.56, 42.7], [4.14, 3.07, 40.88], [1.56, 3.11, 40.78], [2.74, 1.56, 40.73], [5.7, 3.09, 39.87], [5.67, 1.54, 38.86], [2.89, 1.54, 38.8], [2.86, 3.09, 37.78], [0.09, 4.62, 36.93], [1.27, 3.07, 36.87], [4.41, 3.11, 36.77], [5.58, 1.53, 34.97], [3.02, 4.66, 34.89], [4.18, 3.09, 34.76], [1.43, 1.51, 33.99], [1.4, 3.1, 33.08], [4.31, 3.09, 32.85], [4.29, 1.55, 31.8], [1.42, 3.09, 31.21], [2.67, 1.59, 30.92], [0.18, 1.59, 30.9]], "relaxed_positions_A": [[1.43, 0.0, 7.77], [5.72, 6.19, 8.85], [1.43, 3.1, 9.17], [5.72, 4.24, 8.87], [0.0, 1.95, 8.87], [1.43, 6.19, 10.21], [1.43, 3.1, 10.96], [5.72, 3.1, 12.2], [1.43, 6.19, 12.09], [5.72, 1.22, 12.14], [5.72, 4.97, 12.15], [1.43, 3.1, 13.36], [1.43, 0.0, 14.04], [0.0, 0.0, 15.25], [1.43, 3.1, 15.25], [0.0, 4.31, 15.25], [0.0, 1.89, 15.25], [1.43, 0.0, 16.46], [1.43, 3.1, 17.14], [0.0, 3.1, 18.35], [1.43, 0.0, 18.35], [0.0, 1.21, 18.35], [0.0, 4.98, 18.35], [1.43, 3.1, 19.56], [1.43, 0.0, 20.23], [0.0, 0.0, 21.45], [1.43, 3.1, 21.45], [0.0, 4.31, 21.45], [0.0, 1.89, 21.45], [1.43, 0.0, 22.66], [1.43, 3.1, 23.33], [5.72, 3.1, 24.51], [1.43, 0.0, 24.59], [-0.0, 1.22, 24.55], [-0.0, 4.98, 24.55], [1.43, 3.1, 25.74], [1.43, 0.0, 26.44], [5.71, 0.0, 27.72], [1.43, 3.1, 27.53], [-0.0, 4.28, 27.76], [-0.0, 1.92, 27.76], [1.43, 6.2, 28.88], [4.29, 0.0, 7.77], [2.86, 6.19, 8.85], [4.29, 3.1, 9.17], [2.86, 4.24, 8.87], [2.86, 1.95, 8.87], [4.29, 6.19, 10.21], [4.29, 3.1, 10.96], [2.86, 3.1, 12.2], [4.29, 6.19, 12.09], [2.86, 1.22, 12.14], [2.86, 4.97, 12.15], [4.29, 3.1, 13.36], [4.29, 0.0, 14.04], [2.86, 0.0, 15.25], [4.29, 3.1, 15.25], [2.86, 4.31, 15.25], [2.86, 1.89, 15.25], [4.29, 0.0, 16.46], [4.29, 3.1, 17.14], [2.86, 3.1, 18.35], [4.29, 0.0, 18.35], [2.86, 1.21, 18.35], [2.86, 4.98, 18.35], [4.29, 3.1, 19.56], [4.29, 0.0, 20.23], [2.86, 0.0, 21.45], [4.29, 3.1, 21.45], [2.86, 4.31, 21.45], [2.86, 1.89, 21.45], [4.29, 0.0, 22.66], [4.29, 3.1, 23.33], [2.86, 3.1, 24.51], [4.29, 0.0, 24.58], [2.86, 1.22, 24.55], [2.86, 4.98, 24.55], [4.29, 3.1, 25.75], [4.29, 0.0, 26.44], [2.88, 0.0, 27.72], [4.29, 3.1, 27.55], [2.86, 4.28, 27.76], [2.86, 1.92, 27.77], [4.29, 0.0, 28.85], [1.21, 6.18, 52.7], [4.46, 6.18, 52.68], [5.7, 4.63, 52.43], [2.83, 6.18, 51.79], [2.82, 4.63, 50.76], [5.72, 4.63, 50.54], [5.69, 6.18, 49.56], [2.93, 1.53, 48.81], [4.1, 6.18, 48.7], [1.55, 6.18, 48.61], [2.71, 4.62, 46.8], [0.13, 1.56, 46.7], [1.31, 0.01, 46.65], [4.27, 4.63, 45.79], [4.23, 6.18, 44.78], [1.46, 6.19, 44.72], [1.42, 4.64, 43.7], [4.38, 6.17, 42.85], [5.56, 4.62, 42.79], [2.98, 4.65, 42.69], [4.15, 6.17, 40.87], [1.57, 0.01, 40.76], [2.74, 4.65, 40.71], [5.7, 6.18, 39.85], [5.67, 4.63, 38.84], [2.9, 4.64, 38.78], [2.86, 6.19, 37.77], [0.1, 1.52, 36.91], [1.28, 6.17, 36.86], [4.42, 0.01, 36.75], [5.58, 4.65, 34.94], [3.02, 1.53, 34.85], [4.2, 6.19, 34.76], [1.43, 4.68, 33.97], [1.4, 6.19, 32.92], [4.31, 6.19, 32.81], [4.29, 4.63, 31.78], [1.42, 6.19, 30.92], [2.67, 4.6, 30.9], [0.18, 4.6, 30.88], [1.21, 3.08, 52.7], [4.46, 3.08, 52.68], [5.7, 1.53, 52.43], [2.83, 3.08, 51.79], [2.82, 1.53, 50.76], [5.72, 1.53, 50.54], [5.69, 3.08, 49.56], [2.93, 4.63, 48.81], [4.1, 3.08, 48.7], [1.55, 3.08, 48.61], [2.71, 1.52, 46.8], [0.13, 4.65, 46.7], [1.31, 3.1, 46.65], [4.27, 1.54, 45.79], [4.23, 3.08, 44.78], [1.46, 3.09, 44.72], [1.42, 1.54, 43.7], [4.38, 3.07, 42.85], [5.56, 1.52, 42.79], [2.98, 1.56, 42.69], [4.15, 3.07, 40.87], [1.57, 3.1, 40.76], [2.74, 1.56, 40.71], [5.7, 3.08, 39.85], [5.67, 1.54, 38.84], [2.9, 1.54, 38.78], [2.86, 3.09, 37.77], [0.1, 4.62, 36.91], [1.28, 3.07, 36.86], [4.42, 3.1, 36.75], [5.58, 1.53, 34.94], [3.02, 4.66, 34.85], [4.18, 3.09, 34.76], [1.43, 1.51, 33.97], [1.4, 3.09, 33.05], [4.31, 3.09, 32.83], [4.29, 1.55, 31.78], [1.42, 3.09, 31.18], [2.67, 1.59, 30.91], [0.18, 1.59, 30.88]], "largest_force_eV_per_A": 0.052}, "notes_on_the_results": {"warnings": ["Alone, the slab of MnO₂ has states deep in its gap, as a face that isn't fully reconstructed does. Its bare levels, the dipole and the work may therefore be far from a real surface's, and so may the line-up where the crystals hardly bond.", "The joined cell has next to no gap in r²SCAN, so the offsets depend on how the states there are filled."]}, "run_times": ["structure search with the learned potential PET-MAD and D3 (164 atoms): 276 s on 16 vCPUs (Intel Xeon).", "r²SCAN+rVV10 potentials and edges of a bulk crystal in our DFT code, 2 runs (6 to 10 atoms): 6 to 7 s each on 16 vCPUs (AMD EPYC).", "HSE06 band edges of a bulk crystal in our DFT code, 2 runs (6 to 10 atoms): 10 to 12 s each on 16 vCPUs (AMD EPYC).", "r²SCAN+rVV10 relaxation of a slab in our DFT code (164 atoms): 900 s on 60 vCPUs (AMD EPYC).", "r²SCAN+rVV10 single point of a slab in our DFT code (164 atoms): 234 s on 60 vCPUs (AMD EPYC).", "r²SCAN+rVV10 relaxation of a slab in our DFT code, 2 runs (80 to 84 atoms): 111 to 225 s each on 16 vCPUs (AMD EPYC).", "r²SCAN+rVV10 single point of a slab in our DFT code, 2 runs (80 to 84 atoms): 51 to 62 s each on 16 vCPUs (AMD EPYC)."]}